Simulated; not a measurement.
{"material": "Pn-3m Ag₂O(110) on P6₃/mmc SrCuAs(10-12)", "family": "junctions of semiconductors and insulators", "design": {"substrate": "SrCuAs", "film": "Ag2O", "fit": 1}, "method": "One abrupt interface between two stoichiometric slabs in vacuum, at 0 K, with the film strained to the substrate. Indices are on the axes of each space group's standard setting. Each crystal was relaxed beforehand in r²SCAN+rVV10 in VASP. The learned potential PET-MAD ranked its faces and endings, and with D3 chose the arrangement, and but for magnetic metals and some other magnets set the film's thinning and inner displacements and each slab's far face, which DFT holds as they are. r²SCAN+rVV10 in our DFT code (PAW, 480 eV, dipole correction) relaxed up to 6 Å on each side of the interface, and the same atoms of each slab alone, for up to three pairs of endings. The values are those of the pair with the highest work of separation less the cost of its two cuts, which is the potential's less what the bare slabs gain in DFT. Band edges are those of the unstrained bulk crystals in HSE06, plus any spin–orbit shift from r²SCAN in VASP, lined up by the atoms' potentials in each slab's middle, and followed to the interface along any field there.", "check_against_measurements": {"summary": "The valence offsets were compared with published measurements on 103 pairs, whatever face was measured, and the conduction offsets on 40, many of them derived from measured gaps. They were 0.91 and 0.93 eV off (root mean square). Half of the valence offsets were within 0.38 eV, but 19 missed by over 1 eV, and the worst by 3.9 eV. Sorted afterwards, those with a face that is said to be made neutral by a partly filled plane, or with a warning of a field, did no better than predicting no change, and those with a gap of over 6 eV were about 1.2 eV off. The work and the dipole are unchecked. About a fifth of the library was added after this comparison: most of its magnets, ordered alloys and semimetals, every crystal of over 24 atoms, and those with Pr, Nd or a noble gas.", "properties": {"valence offset": {"bar": "missed, with a mean error in a change of 0.92 eV, against a bar of 0.35 and 1.76 for predicting no change", "least_change_taken_as_resolved": "0.95 eV"}, "conduction offset": {"bar": "missed, with a mean error in a change of 0.70 eV, against a bar of 0.35 and 1.42 for predicting no change", "least_change_taken_as_resolved": "0.95 eV"}}}, "warnings": ["Nothing tests how far the two crystals would react in time, or whether this interface could be grown. Other faces, endings or oxygen contents can give very different values."], "caution": "Some of these results are doubtful; see the notes after them.", "substrate": {"formula": "SrCuAs", "space_group": "P6_3/mmc", "lattice_lengths_A": [4.242, 4.242, 8.512], "face": "(10-12)", "cells_in_the_ending": 1, "outer_planes_before_relaxing": "CuAs, Sr₂ at 0.5 Å, CuAs at 0.9 Å, CuAs at 2.8 Å", "on_the_relaxed_bare_face": "each element's outermost atom lies at a depth of 0.0 Å for As, 0.1 Å for Cu and 0.2 Å for Sr", "hse06_gap_eV": 0.52, "r2scan_rvv10_gap_without_spin_orbit_coupling_eV": 0.11, "spin_orbit_coupling_included": true, "bare_ionisation_energy_eV": 3.25, "bare_electron_affinity_eV": 2.73}, "film": {"formula": "Ag2O", "space_group": "Pn-3m", "lattice_lengths_A": [4.729, 4.729, 4.729], "face": "(110)", "cells_in_the_ending": 1, "outer_planes_before_relaxing": "Ag, Ag₂O₂ at 1.7 Å (the cut goes through a plane of Ag₂, and leaves it partly filled, with Ag)", "on_the_relaxed_bare_face": "each element's outermost atom lies at a depth of 0.0 Å for Ag and 0.4 Å for O", "note": "The lattice lengths are the unstrained crystal's, and the bare levels the strained film's.", "hse06_gap_eV": 1.03, "r2scan_rvv10_gap_without_spin_orbit_coupling_eV": 0.24, "spin_orbit_coupling_included": true, "bare_ionisation_energy_eV": 5.58, "bare_electron_affinity_eV": 4.55}, "fit": "3 cells of Ag₂O(110) on 2 of SrCuAs(10-12), with [1-11] along [1-210], in 95.4 Å² and 222 atoms; the film is strained by +3.6% and −2.9% in the plane and −0.9% along its normal", "values": {"valence_offset_eV": -1.0, "conduction_offset_eV": -0.49, "work_of_separation_J_per_m2": 2.12, "shortest_distance_across_A": 1.9, "interface_dipole_eV": 1.32, "alignment": "staggered (type II), with the lower conduction edge in Ag₂O and the higher valence edge in SrCuAs"}, "standard_errors": {"valence_offset_eV": 0.2, "conduction_offset_eV": 0.2, "interface_dipole_eV": 0.2}, "definitions": {"valence_offset_eV": "The film's valence edge less the substrate's.", "conduction_offset_eV": "The film's conduction edge less the substrate's.", "work_of_separation_J_per_m2": "The energy to part the interface into two relaxed slabs, with the film still strained.", "shortest_distance_across_A": "The shortest distance between an atom of the substrate and one of the film.", "interface_dipole_eV": "How far joining raises the film's levels against the substrate's, from where a common vacuum level puts them.", "standard_errors": "Rough allowances for tied endings, a field in a slab, charge in r²SCAN's bands or a semimetal's gap on the k-mesh. They aren't statistical, and leave out the method's own error."}, "search": ["the learned potential PET-MAD, with D3's dispersion, relaxed 32 placings, and has a work of separation of 2.14 J/m² for this one", "SrCuAs ends, before relaxing and in one cell of its face, in CuAs, Sr₂ at 0.5 Å, CuAs at 0.9 Å, CuAs at 2.8 Å", "Ag₂O ends, before relaxing and in one cell of its face, in Ag, Ag₂O₂ at 1.7 Å (the cut goes through a plane of Ag₂, and leaves it partly filled, with Ag)"], "other_endings": [], "bonding": "shortest distance across 1.90 Å (O–Cu, the film's atom first); contacts within 1.17 times their covalent radii and 0.7 Å of both atoms' shortest: O–Cu 2.1 per nm² at 1.90–2.15 Å, O–Sr 7.3 per nm² at 2.30–2.64 Å, Ag–As 5.2 per nm² at 2.55–2.69 Å, Ag–Cu 5.2 per nm² at 2.61–2.85 Å", "structure": {"cell_A": [[8.484, 0.0, 0.0], [0.0, 11.245, 0.0], [0.0, 0.0, 56.0]], "symbols": "Cu As Sr Sr Cu As Cu As Sr Sr Cu As Cu As Sr Sr Cu As Cu As Sr Sr Cu As Cu As Sr Sr Cu As Cu As Sr Sr Cu As Cu As Sr Sr Cu As Cu As Sr Sr Cu As Cu As Sr Sr Cu As Cu As Sr Sr Cu As Cu As Sr Sr Cu As Cu As Sr Sr Cu As Cu As Sr Sr Cu As Cu As Sr Sr Cu As Cu As Sr Sr Cu As Cu As Sr Sr Cu As Ag Ag Ag O O Ag Ag Ag Ag O O Ag Ag Ag Ag O O Ag Ag Ag Ag O O Ag Ag Ag Ag O O Ag Ag Ag Ag O O Ag Ag Ag Ag O O Ag Ag Ag Ag O O Ag Ag Ag Ag O O Ag Ag Ag Ag O O Ag Ag Ag Ag O O Ag Ag Ag Ag O O Ag Ag Ag Ag O O Ag Ag Ag Ag O O Ag Ag Ag Ag O O Ag Ag Ag Ag O O Ag Ag Ag Ag O O Ag Ag Ag Ag O O Ag Ag Ag Ag O O Ag Ag Ag Ag O O Ag Ag Ag Ag O O Ag", "substrate_atoms": 96, "positions_from_the_learned_potential_A": [[2.12, 2.64, 6.73], [4.24, 8.1, 6.55], [2.12, 5.86, 6.77], [8.48, 11.2, 6.96], [2.12, 8.89, 7.36], [8.48, 3.28, 7.27], [4.24, 4.89, 9.15], [2.12, 10.56, 9.21], [8.48, 8.09, 9.68], [2.12, 2.48, 9.74], [8.48, 0.08, 10.14], [2.12, 5.66, 10.1], [2.12, 7.28, 11.98], [4.24, 1.65, 11.98], [2.12, 10.49, 12.44], [0.0, 4.87, 12.44], [2.12, 2.45, 12.91], [0.0, 8.08, 12.91], [4.24, 9.68, 14.76], [2.12, 4.05, 14.76], [0.0, 1.64, 15.23], [2.12, 7.27, 15.23], [0.0, 4.85, 15.69], [2.12, 10.48, 15.69], [2.12, 0.83, 17.54], [4.24, 6.45, 17.54], [2.12, 4.04, 18.01], [0.0, 9.67, 18.01], [2.12, 7.25, 18.47], [0.0, 1.63, 18.47], [4.24, 3.23, 20.32], [2.12, 8.86, 20.32], [0.0, 6.44, 20.79], [2.12, 0.82, 20.79], [0.0, 9.66, 21.25], [2.12, 4.03, 21.25], [2.12, 5.64, 23.13], [4.24, 0.02, 23.08], [2.09, 8.82, 23.52], [0.02, 3.22, 23.54], [2.13, 0.71, 24.07], [8.48, 6.45, 23.91], [4.19, 8.06, 25.8], [2.2, 2.41, 25.79], [8.43, 11.12, 26.54], [2.36, 5.75, 26.71], [0.02, 3.04, 26.56], [2.1, 8.97, 26.51], [6.36, 2.64, 6.73], [8.48, 8.1, 6.55], [6.36, 5.86, 6.77], [4.24, 11.2, 6.96], [6.36, 8.89, 7.36], [4.24, 3.28, 7.27], [8.48, 4.89, 9.15], [6.36, 10.56, 9.21], [4.24, 8.09, 9.68], [6.36, 2.48, 9.74], [4.24, 0.08, 10.14], [6.36, 5.66, 10.1], [6.36, 7.28, 11.98], [8.48, 1.65, 11.98], [6.36, 10.49, 12.44], [4.24, 4.87, 12.44], [6.36, 2.45, 12.91], [4.24, 8.08, 12.91], [8.48, 9.68, 14.76], [6.36, 4.05, 14.76], [4.24, 1.64, 15.23], [6.36, 7.27, 15.23], [4.24, 4.85, 15.69], [6.36, 10.48, 15.69], [6.36, 0.83, 17.54], [8.48, 6.45, 17.54], [6.36, 4.04, 18.01], [4.24, 9.67, 18.01], [6.36, 7.25, 18.47], [4.24, 1.63, 18.47], [8.48, 3.23, 20.32], [6.36, 8.86, 20.32], [4.24, 6.44, 20.79], [6.36, 0.82, 20.79], [4.24, 9.66, 21.25], [6.36, 4.03, 21.25], [6.36, 5.65, 23.1], [8.48, 0.03, 23.07], [6.38, 8.82, 23.59], [4.25, 3.23, 23.6], [6.36, 0.72, 24.04], [4.24, 6.45, 23.95], [8.48, 7.8, 25.98], [6.34, 2.33, 25.84], [4.24, 11.19, 26.74], [6.33, 5.57, 26.46], [4.29, 3.1, 26.91], [6.29, 8.74, 26.68], [0.41, 5.72, 49.45], [2.85, 5.23, 48.59], [5.39, 7.01, 48.57], [7.44, 7.23, 48.93], [3.37, 7.19, 48.72], [2.53, 8.09, 47.11], [7.85, 6.47, 46.95], [5.22, 7.22, 45.44], [2.38, 5.38, 45.43], [1.62, 9.05, 45.49], [0.31, 5.4, 45.42], [8.01, 6.33, 43.78], [2.36, 8.21, 43.77], [2.35, 5.39, 42.12], [5.18, 7.26, 42.11], [7.23, 7.24, 42.12], [3.13, 7.28, 42.12], [2.36, 8.2, 40.46], [8.01, 6.33, 40.46], [5.18, 7.26, 38.81], [2.35, 5.39, 38.8], [1.58, 9.12, 38.8], [0.3, 5.41, 38.8], [8.01, 6.33, 37.15], [2.36, 8.21, 37.14], [2.35, 5.39, 35.49], [5.18, 7.26, 35.49], [7.23, 7.24, 35.49], [3.13, 7.28, 35.49], [2.36, 8.2, 33.83], [8.01, 6.33, 33.83], [5.1, 7.14, 32.06], [2.38, 5.33, 32.22], [1.47, 9.09, 32.19], [0.29, 5.61, 32.06], [7.55, 6.75, 30.56], [2.35, 7.87, 30.74], [3.39, 4.61, 29.61], [4.66, 7.73, 28.53], [0.02, 6.01, 27.28], [2.81, 6.71, 29.1], [6.92, 9.15, 29.19], [3.24, 1.98, 49.45], [5.68, 1.49, 48.59], [8.22, 3.26, 48.57], [1.78, 3.48, 48.93], [6.2, 3.45, 48.72], [5.36, 4.34, 47.11], [2.19, 2.73, 46.95], [8.05, 3.47, 45.44], [5.21, 1.64, 45.43], [4.45, 5.3, 45.49], [3.14, 1.65, 45.42], [2.36, 2.58, 43.78], [5.19, 4.46, 43.77], [5.18, 1.64, 42.12], [8.01, 3.52, 42.11], [1.58, 3.5, 42.12], [5.96, 3.53, 42.12], [5.18, 4.45, 40.46], [2.36, 2.59, 40.46], [8.01, 3.52, 38.81], [5.18, 1.64, 38.8], [4.4, 5.37, 38.8], [3.13, 1.66, 38.8], [2.36, 2.58, 37.15], [5.19, 4.46, 37.14], [5.18, 1.64, 35.49], [8.01, 3.52, 35.49], [1.58, 3.5, 35.49], [5.96, 3.53, 35.49], [5.18, 4.45, 33.83], [2.36, 2.59, 33.83], [8.0, 3.7, 32.41], [5.22, 1.7, 32.37], [4.5, 5.16, 32.0], [3.17, 1.61, 32.21], [1.77, 2.66, 31.02], [5.95, 4.16, 30.52], [4.3, 2.02, 29.68], [6.71, 2.42, 28.44], [0.1, 2.86, 29.77], [4.41, 4.87, 27.58], [8.48, 4.68, 28.83], [6.07, 9.47, 49.45], [0.02, 8.98, 48.59], [2.56, 10.76, 48.57], [4.61, 10.98, 48.93], [0.54, 10.94, 48.72], [8.18, 0.6, 47.11], [5.02, 10.22, 46.95], [2.39, 10.97, 45.44], [8.04, 9.13, 45.43], [7.28, 1.55, 45.49], [5.97, 9.15, 45.42], [5.18, 10.08, 43.78], [8.01, 0.71, 43.77], [8.01, 9.14, 42.12], [2.35, 11.01, 42.11], [4.4, 10.99, 42.12], [0.3, 11.03, 42.12], [8.01, 0.7, 40.46], [5.19, 10.08, 40.46], [2.35, 11.01, 38.81], [8.01, 9.14, 38.8], [7.23, 1.62, 38.8], [5.96, 9.15, 38.8], [5.18, 10.08, 37.15], [8.01, 0.71, 37.14], [8.01, 9.14, 35.49], [2.35, 11.01, 35.49], [4.4, 10.99, 35.49], [0.3, 11.03, 35.49], [8.01, 0.7, 33.83], [5.19, 10.08, 33.83], [2.32, 10.97, 32.27], [7.87, 9.16, 32.12], [7.27, 1.74, 32.26], [5.77, 9.11, 32.11], [4.76, 10.16, 30.63], [7.72, 0.58, 30.58], [0.77, 7.91, 28.55], [1.9, 10.74, 29.2], [3.96, 11.18, 29.05], [8.3, 10.86, 28.86], [1.84, 2.35, 28.3]], "relaxed_positions_A": [[2.12, 2.64, 6.73], [4.24, 8.1, 6.55], [2.12, 5.86, 6.77], [8.48, 11.2, 6.96], [2.12, 8.89, 7.36], [8.48, 3.28, 7.27], [4.24, 4.89, 9.15], [2.12, 10.56, 9.21], [8.48, 8.09, 9.68], [2.12, 2.48, 9.74], [8.48, 0.08, 10.14], [2.12, 5.66, 10.1], [2.12, 7.28, 11.98], [4.24, 1.65, 11.98], [2.12, 10.49, 12.44], [0.0, 4.87, 12.44], [2.12, 2.45, 12.91], [0.0, 8.08, 12.91], [4.24, 9.68, 14.76], [2.12, 4.05, 14.76], [0.0, 1.64, 15.23], [2.12, 7.27, 15.23], [0.0, 4.85, 15.69], [2.12, 10.48, 15.69], [2.12, 0.83, 17.54], [4.24, 6.45, 17.54], [2.12, 4.04, 18.01], [0.0, 9.67, 18.01], [2.12, 7.25, 18.47], [0.0, 1.63, 18.47], [4.24, 3.23, 20.32], [2.12, 8.86, 20.32], [0.0, 6.44, 20.79], [2.12, 0.82, 20.79], [0.0, 9.66, 21.25], [2.12, 4.03, 21.25], [2.12, 5.62, 23.14], [4.24, 0.02, 23.08], [2.09, 8.82, 23.48], [0.01, 3.18, 23.56], [2.12, 0.67, 24.09], [8.49, 6.4, 23.91], [4.17, 7.99, 25.85], [2.19, 2.37, 25.81], [8.41, 11.07, 26.57], [2.31, 5.67, 26.71], [0.0, 2.92, 26.55], [2.09, 8.87, 26.44], [6.36, 2.64, 6.73], [8.48, 8.1, 6.55], [6.36, 5.86, 6.77], [4.24, 11.2, 6.96], [6.36, 8.89, 7.36], [4.24, 3.28, 7.27], [8.48, 4.89, 9.15], [6.36, 10.56, 9.21], [4.24, 8.09, 9.68], [6.36, 2.48, 9.74], [4.24, 0.08, 10.14], [6.36, 5.66, 10.1], [6.36, 7.28, 11.98], [8.48, 1.65, 11.98], [6.36, 10.49, 12.44], [4.24, 4.87, 12.44], [6.36, 2.45, 12.91], [4.24, 8.08, 12.91], [8.48, 9.68, 14.76], [6.36, 4.05, 14.76], [4.24, 1.64, 15.23], [6.36, 7.27, 15.23], [4.24, 4.85, 15.69], [6.36, 10.48, 15.69], [6.36, 0.83, 17.54], [8.48, 6.45, 17.54], [6.36, 4.04, 18.01], [4.24, 9.67, 18.01], [6.36, 7.25, 18.47], [4.24, 1.63, 18.47], [8.48, 3.23, 20.32], [6.36, 8.86, 20.32], [4.24, 6.44, 20.79], [6.36, 0.82, 20.79], [4.24, 9.66, 21.25], [6.36, 4.03, 21.25], [6.36, 5.63, 23.12], [8.48, 0.02, 23.08], [6.38, 8.83, 23.59], [4.25, 3.19, 23.65], [6.36, 0.68, 24.05], [4.24, 6.42, 23.94], [8.44, 7.76, 25.99], [6.32, 2.28, 25.86], [4.22, 11.17, 26.75], [6.35, 5.48, 26.46], [4.27, 3.07, 27.0], [6.28, 8.65, 26.69], [0.47, 5.69, 49.44], [2.91, 5.2, 48.58], [5.45, 6.97, 48.56], [7.49, 7.2, 48.92], [3.43, 7.16, 48.71], [2.59, 8.06, 47.1], [7.91, 6.44, 46.94], [5.28, 7.19, 45.44], [2.44, 5.35, 45.42], [1.68, 9.02, 45.49], [0.37, 5.37, 45.41], [8.07, 6.29, 43.77], [2.42, 8.17, 43.76], [2.41, 5.36, 42.11], [5.24, 7.23, 42.11], [7.29, 7.21, 42.11], [3.19, 7.25, 42.11], [2.41, 8.17, 40.45], [8.07, 6.3, 40.45], [5.24, 7.23, 38.8], [2.41, 5.36, 38.79], [1.63, 9.08, 38.8], [0.36, 5.37, 38.8], [8.07, 6.29, 37.14], [2.42, 8.17, 37.14], [2.41, 5.36, 35.48], [5.24, 7.23, 35.48], [7.29, 7.21, 35.48], [3.19, 7.25, 35.48], [2.41, 8.17, 33.83], [8.07, 6.3, 33.82], [5.13, 7.13, 32.08], [2.41, 5.3, 32.22], [1.5, 9.05, 32.2], [0.32, 5.61, 32.03], [7.51, 6.68, 30.52], [2.31, 7.83, 30.72], [3.4, 4.55, 29.57], [4.69, 7.57, 28.57], [-0.0, 6.08, 27.33], [2.78, 6.63, 29.12], [6.87, 9.12, 29.2], [3.3, 1.94, 49.44], [5.74, 1.45, 48.58], [8.28, 3.23, 48.56], [1.84, 3.45, 48.92], [6.26, 3.41, 48.71], [5.41, 4.31, 47.1], [2.25, 2.69, 46.94], [8.11, 3.44, 45.44], [5.27, 1.6, 45.42], [4.51, 5.27, 45.49], [3.2, 1.62, 45.41], [2.41, 2.54, 43.77], [5.24, 4.43, 43.76], [5.24, 1.61, 42.11], [8.07, 3.48, 42.11], [1.63, 3.46, 42.11], [6.02, 3.5, 42.11], [5.24, 4.42, 40.45], [2.42, 2.55, 40.45], [8.07, 3.48, 38.8], [5.24, 1.61, 38.79], [4.46, 5.34, 38.8], [3.19, 1.62, 38.8], [2.41, 2.54, 37.14], [5.24, 4.43, 37.14], [5.24, 1.61, 35.48], [8.07, 3.48, 35.48], [1.63, 3.46, 35.48], [6.02, 3.5, 35.48], [5.24, 4.42, 33.83], [2.42, 2.55, 33.82], [8.01, 3.7, 32.41], [5.25, 1.63, 32.41], [4.52, 5.17, 32.03], [3.2, 1.56, 32.2], [1.76, 2.63, 31.04], [5.93, 4.06, 30.56], [4.28, 1.96, 29.69], [6.7, 2.39, 28.47], [0.06, 2.87, 29.8], [4.39, 4.9, 27.52], [8.49, 4.67, 28.81], [6.13, 9.44, 49.44], [0.08, 8.95, 48.58], [2.62, 10.72, 48.56], [4.67, 10.94, 48.92], [0.6, 10.91, 48.71], [8.24, 0.56, 47.1], [5.08, 10.19, 46.94], [2.45, 10.94, 45.44], [8.1, 9.1, 45.42], [7.34, 1.52, 45.49], [6.03, 9.11, 45.41], [5.24, 10.04, 43.77], [8.07, 0.68, 43.76], [8.07, 9.1, 42.11], [2.41, 10.98, 42.11], [4.46, 10.96, 42.11], [0.36, 11.0, 42.11], [8.07, 0.67, 40.45], [5.24, 10.05, 40.45], [2.41, 10.98, 38.8], [8.07, 9.1, 38.79], [7.29, 1.59, 38.8], [6.02, 9.12, 38.8], [5.24, 10.04, 37.14], [8.07, 0.68, 37.14], [8.07, 9.1, 35.48], [2.41, 10.98, 35.48], [4.46, 10.96, 35.48], [0.36, 11.0, 35.48], [8.07, 0.67, 33.83], [5.24, 10.05, 33.82], [2.33, 10.93, 32.29], [7.91, 9.1, 32.09], [7.3, 1.73, 32.29], [5.82, 9.09, 32.09], [4.74, 10.13, 30.64], [7.74, 0.58, 30.6], [0.77, 7.95, 28.54], [1.86, 10.76, 29.25], [3.91, 11.11, 29.05], [8.28, 10.82, 28.88], [1.82, 2.35, 28.33]], "largest_force_eV_per_A": 0.025}, "notes_on_the_results": {"warnings": ["The slab of SrCuAs carries a field, by which its levels are put 0.14 eV higher at the interface than in its middle. The values are less sure for that.", "Ag₂O's bare levels, and so the dipole, are those of its partly filled plane, and may be far from a real surface's. So may the line-up, where the crystals hardly bond.", "In r²SCAN's narrower gaps the two crystals' bands overlap, so charge that passes between them may make the offsets too small.", "The joined cell has rearranged, moving an atom of Ag in Ag₂O by 2.7 Å, and another search could end elsewhere.", "The crystals have begun to react or mix, and the values include that. These atoms have lost at least half of their shortest bonds to their own crystal, and are bonded to the other: 2 Ag of Ag₂O (from O to As), 2 O of Ag₂O (from Ag to Cu) and 1 Ag of Ag₂O (from O to Cu).", "Alone, the slab of Ag₂O has rearranged, moving an atom of Ag by 2.4 Å. Its bare levels are that slab's, and the work is measured against it."]}, "run_times": ["structure search with the learned potential PET-MAD and D3 (222 atoms): 355 s on 16 vCPUs (Intel Xeon).", "r²SCAN+rVV10 potentials and edges of a bulk crystal in our DFT code, 2 runs (6 atoms): 4 to 8 s each on 16 vCPUs (AMD EPYC).", "HSE06 band edges of a bulk crystal in our DFT code, 2 runs (6 atoms): 6 to 10 s each on 16 vCPUs (AMD EPYC).", "r²SCAN+rVV10 relaxation of a slab in our DFT code, 3 runs (96 to 222 atoms): 200 to 1,603 s each on 16 vCPUs (Intel Xeon).", "r²SCAN+rVV10 single point of a slab in our DFT code, 3 runs (96 to 222 atoms): 223 to 1,198 s each on 16 vCPUs (Intel Xeon)."]}